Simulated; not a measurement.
{"material": "Fd-3m Gd₂Sn₂O₇(110) on Pm-3m K₃OI(110)", "family": "junctions of semiconductors and insulators", "design": {"substrate": "K3OI", "film": "Gd2Sn2O7", "fit": 1}, "method": "One abrupt interface between two stoichiometric slabs in vacuum, at 0 K, with the film strained to the substrate. Indices are on the axes of each space group's standard setting. Each crystal was relaxed beforehand in r²SCAN+rVV10 in VASP. The learned potential PET-MAD ranked its faces and endings, and with D3 chose the arrangement, and but for magnetic metals and some other magnets set the film's thinning and inner displacements and each slab's far face, which DFT holds as they are. r²SCAN+rVV10 in our DFT code (PAW, 480 eV, dipole correction) relaxed up to 6 Å on each side of the interface, and the same atoms of each slab alone, for up to three pairs of endings. The values are those of the pair with the highest work of separation less the cost of its two cuts, which is the potential's less what the bare slabs gain in DFT. Band edges are those of the unstrained bulk crystals in HSE06, plus any spin–orbit shift from r²SCAN in VASP, lined up by the atoms' potentials in each slab's middle, and followed to the interface along any field there.", "check_against_measurements": {"summary": "The valence offsets were compared with published measurements on 103 pairs, whatever face was measured, and the conduction offsets on 40, many of them derived from measured gaps. They were 0.91 and 0.93 eV off (root mean square). Half of the valence offsets were within 0.38 eV, but 19 missed by over 1 eV, and the worst by 3.9 eV. Sorted afterwards, those with a face that is said to be made neutral by a partly filled plane, or with a warning of a field, did no better than predicting no change, and those with a gap of over 6 eV were about 1.2 eV off. The work and the dipole are unchecked. About a fifth of the library was added after this comparison: most of its magnets, ordered alloys and semimetals, every crystal of over 24 atoms, and those with Pr, Nd or a noble gas.", "properties": {"valence offset": {"bar": "missed, with a mean error in a change of 0.92 eV, against a bar of 0.35 and 1.76 for predicting no change", "least_change_taken_as_resolved": "0.95 eV"}, "conduction offset": {"bar": "missed, with a mean error in a change of 0.70 eV, against a bar of 0.35 and 1.42 for predicting no change", "least_change_taken_as_resolved": "0.95 eV"}}}, "known_limit": "Where our DFT code holds a lanthanide's 4f shell in the core, it uses pslibrary's PAW files with an added f projector. That projector was set by agreement with VASP, so a repeat in VASP isn't wholly independent.", "warnings": ["The 4f electrons of Gd are held in the core, as for a trivalent atom, by pslibrary's PAW files with an added f projector that was set by agreement with VASP.", "Nothing tests how far the two crystals would react in time, or whether this interface could be grown. Other faces, endings or oxygen contents can give very different values."], "caution": "Some of these results are doubtful; see the notes after them.", "substrate": {"formula": "K3OI", "space_group": "Pm-3m", "lattice_lengths_A": [5.258, 5.258, 5.258], "face": "(110)", "cells_in_the_ending": 1, "outer_planes_before_relaxing": "K, KOI at 1.9 Å (the cut goes through a plane of K₂, and leaves it partly filled, with K)", "on_the_relaxed_bare_face": "each element's outermost atom lies at a depth of 0.0 Å for K, 1.5 Å for I and 1.6 Å for O", "hse06_gap_eV": 2.36, "r2scan_rvv10_gap_without_spin_orbit_coupling_eV": 1.57, "spin_orbit_coupling_included": true, "bare_ionisation_energy_eV": 2.1, "bare_electron_affinity_eV": -0.26}, "film": {"formula": "Gd2Sn2O7", "space_group": "Fd-3m", "lattice_lengths_A": [10.43, 10.43, 10.43], "face": "(110)", "cells_in_the_ending": 1, "outer_planes_before_relaxing": "GdSnO₂, O₂ at 0.6 Å, Gd₂Sn₂O₆ at 2.1 Å (the cut goes through a plane of Gd₂Sn₂O₄, and leaves it partly filled, with GdSnO₂)", "on_the_relaxed_bare_face": "each element's outermost atom lies at a depth of 0.0 Å for O, 0.3 Å for Sn and 0.3 Å for Gd", "note": "The lattice lengths are the unstrained crystal's, and the bare levels the strained film's.", "hse06_gap_eV": 4.56, "r2scan_rvv10_gap_without_spin_orbit_coupling_eV": 3.6, "spin_orbit_coupling_included": true, "bare_ionisation_energy_eV": 7.1, "bare_electron_affinity_eV": 2.55}, "fit": "1 cell of Gd₂Sn₂O₇(110) on 2 of K₃OI(110), with [1-10] along [1-10], in 78.2 Å² and 160 atoms; the film is strained by +0.8% and +0.8% in the plane and −0.5% along its normal", "values": {"valence_offset_eV": -3.07, "conduction_offset_eV": -0.87, "work_of_separation_J_per_m2": 0.45, "shortest_distance_across_A": 2.71, "interface_dipole_eV": 1.93, "alignment": "staggered (type II), with the lower conduction edge in Gd₂Sn₂O₇ and the higher valence edge in K₃OI"}, "standard_errors": {}, "definitions": {"valence_offset_eV": "The film's valence edge less the substrate's.", "conduction_offset_eV": "The film's conduction edge less the substrate's.", "work_of_separation_J_per_m2": "The energy to part the interface into two relaxed slabs, with the film still strained.", "shortest_distance_across_A": "The shortest distance between an atom of the substrate and one of the film.", "interface_dipole_eV": "How far joining raises the film's levels against the substrate's, from where a common vacuum level puts them."}, "search": ["the learned potential PET-MAD, with D3's dispersion, relaxed 32 placings, and has a work of separation of 0.62 J/m² for this one", "K₃OI ends, before relaxing and in one cell of its face, in K, KOI at 1.9 Å (the cut goes through a plane of K₂, and leaves it partly filled, with K)", "Gd₂Sn₂O₇ ends, before relaxing and in one cell of its face, in GdSnO₂, O₂ at 0.6 Å, Gd₂Sn₂O₆ at 2.1 Å (the cut goes through a plane of Gd₂Sn₂O₄, and leaves it partly filled, with GdSnO₂)", "the potential has no spin, and was given Y in place of Gd"], "other_endings": [], "bonding": "shortest distance across 2.71 Å (O–K, the film's atom first); contacts within 1.17 times their covalent radii and 0.7 Å of both atoms' shortest: O–K 5.1 per nm² at 2.71–2.94 Å, Sn–K 2.6 per nm² at 3.44–3.61 Å, Gd–I 1.3 per nm² at 3.45 Å", "structure": {"cell_A": [[0.0, 7.436, 0.0], [-10.516, 0.0, 0.0], [0.0, 0.0, 51.2]], "symbols": "K K O I K K K O I K K K O I K K K O I K K K O I K K K O I K K K O I K K K O I K K K O I K K K O I K O O Gd Sn O O Gd Gd Sn Sn O O O O O O O O O O Gd Gd Sn Sn O O O O Gd Gd Sn Sn O O O O O O O O O O Gd Gd Sn Sn O O O O Gd Gd Sn Sn O O O O O O O O O O Gd Gd Sn Sn O O O O Gd Gd Sn Sn O O O O O O O O O O Gd Gd Sn Sn O O O O Gd Gd Sn Sn O O O O O O O O Gd Sn O O", "substrate_atoms": 50, "positions_from_the_learned_potential_A": [[-2.63, 5.53, 6.51], [-5.26, 3.36, 8.07], [-2.63, 3.78, 8.14], [-5.26, 7.2, 8.09], [-2.63, 1.71, 9.76], [-2.63, 5.49, 10.06], [-5.26, 0.0, 11.79], [-2.63, 0.0, 11.79], [-5.26, 3.72, 11.79], [-2.63, 5.58, 13.64], [-2.63, 1.86, 13.64], [-5.26, 3.72, 15.5], [-2.63, 3.72, 15.5], [-5.26, 0.0, 15.5], [-2.63, 1.86, 17.36], [-2.63, 5.58, 17.36], [-5.26, 7.42, 19.28], [-2.61, 0.01, 19.15], [-5.27, 3.69, 19.12], [-2.61, 5.58, 21.02], [-2.56, 1.67, 21.27], [-5.27, 3.32, 22.73], [-2.73, 3.75, 22.67], [-5.26, 7.17, 22.86], [-2.94, 5.07, 24.81], [-7.89, 5.53, 6.51], [-10.52, 3.36, 8.07], [-7.89, 3.78, 8.14], [-10.51, 7.2, 8.09], [-7.89, 1.71, 9.76], [-7.89, 5.49, 10.06], [0.0, 0.0, 11.79], [-7.89, 0.0, 11.79], [0.0, 3.72, 11.79], [-7.89, 5.58, 13.64], [-7.89, 1.86, 13.64], [0.0, 3.72, 15.5], [-7.89, 3.72, 15.5], [0.0, 0.0, 15.5], [-7.89, 1.86, 17.36], [-7.89, 5.58, 17.36], [-10.51, 0.01, 19.27], [-7.9, 0.0, 19.15], [-0.0, 3.71, 19.15], [-7.93, 5.56, 21.06], [-7.94, 1.72, 21.24], [-0.09, 3.56, 23.08], [-7.91, 3.72, 22.77], [-10.39, 0.0, 23.05], [-7.34, 5.02, 24.81], [-0.98, 3.16, 44.69], [-0.98, 6.62, 44.69], [-10.2, 1.17, 44.38], [-10.39, 4.89, 44.43], [-8.93, 6.39, 44.27], [-8.92, 3.38, 44.28], [-2.3, 6.76, 42.68], [-2.29, 3.02, 42.68], [-7.68, 6.66, 42.71], [-7.68, 3.11, 42.71], [-0.83, 1.17, 42.63], [-3.44, 4.89, 42.59], [-6.72, 4.89, 42.72], [-8.24, 1.17, 43.03], [-0.62, 4.88, 42.6], [-3.71, 1.17, 42.77], [-8.92, 6.52, 41.12], [-6.24, 7.06, 41.32], [-6.24, 2.71, 41.33], [-8.92, 3.26, 41.12], [-4.89, 4.89, 41.0], [-10.31, 1.17, 40.74], [-10.22, 4.89, 40.84], [-4.88, 1.17, 41.04], [-0.98, 3.29, 40.57], [-3.66, 2.76, 40.58], [-3.66, 7.02, 40.58], [-0.98, 6.48, 40.58], [-7.57, 3.03, 39.07], [-7.57, 6.75, 39.07], [-2.32, 3.03, 39.07], [-2.31, 6.75, 39.07], [-6.26, 4.89, 39.07], [-8.88, 1.17, 39.06], [-1.4, 1.17, 39.06], [-3.23, 4.89, 39.07], [-5.87, 1.18, 39.07], [-9.28, 4.88, 39.07], [-3.64, 2.75, 37.51], [-0.99, 3.31, 37.51], [-1.0, 6.46, 37.51], [-3.63, 7.03, 37.51], [-10.2, 1.17, 37.23], [-4.94, 4.89, 37.23], [-4.94, 1.17, 37.23], [-10.2, 4.89, 37.23], [-6.25, 7.03, 36.95], [-8.9, 6.47, 36.95], [-8.89, 3.32, 36.95], [-6.26, 2.74, 36.95], [-2.31, 6.75, 35.4], [-2.31, 3.03, 35.4], [-7.57, 6.75, 35.4], [-7.57, 3.03, 35.4], [-1.01, 1.17, 35.4], [-3.62, 4.89, 35.4], [-6.66, 4.89, 35.39], [-8.49, 1.17, 35.4], [-0.61, 4.9, 35.4], [-4.02, 1.16, 35.4], [-8.9, 6.47, 33.84], [-6.25, 7.03, 33.84], [-6.26, 2.74, 33.84], [-8.89, 3.32, 33.84], [-4.94, 4.89, 33.56], [-10.2, 1.17, 33.56], [-10.2, 4.89, 33.56], [-4.94, 1.17, 33.56], [-0.99, 3.31, 33.28], [-3.64, 2.75, 33.28], [-3.63, 7.04, 33.28], [-1.0, 6.46, 33.28], [-7.51, 3.02, 31.81], [-7.51, 6.76, 31.8], [-2.34, 3.04, 31.77], [-2.34, 6.73, 31.76], [-6.25, 4.89, 31.68], [-8.84, 1.17, 31.79], [-1.42, 1.17, 31.76], [-3.23, 4.89, 31.74], [-5.83, 1.17, 31.63], [-9.2, 4.89, 31.76], [-3.63, 2.77, 30.19], [-0.96, 3.29, 30.28], [-0.96, 6.48, 30.26], [-3.65, 7.01, 30.21], [-10.3, 1.18, 30.12], [-4.87, 4.89, 29.76], [-4.85, 1.17, 29.72], [-10.17, 4.88, 30.01], [-6.17, 7.04, 29.39], [-8.9, 6.54, 29.67], [-8.89, 3.23, 29.67], [-6.17, 2.74, 29.37], [-2.24, 6.77, 28.23], [-2.24, 3.01, 28.21], [-7.68, 6.69, 28.1], [-7.68, 3.1, 28.08], [-0.73, 1.19, 28.15], [-3.42, 4.89, 28.12], [-6.74, 4.9, 27.88], [-8.16, 1.17, 27.62], [-0.59, 4.84, 28.26], [-3.62, 1.17, 28.03], [-8.95, 6.39, 26.51], [-8.92, 3.41, 26.49], [-10.18, 1.13, 26.34], [-10.4, 4.89, 26.43], [-1.03, 3.24, 26.02], [-1.08, 6.56, 26.19]], "relaxed_positions_A": [[-2.63, 5.53, 6.51], [-5.26, 3.36, 8.07], [-2.63, 3.78, 8.14], [-5.26, 7.2, 8.09], [-2.63, 1.71, 9.76], [-2.63, 5.49, 10.06], [-5.26, 0.0, 11.79], [-2.63, 0.0, 11.79], [-5.26, 3.72, 11.79], [-2.63, 5.58, 13.64], [-2.63, 1.86, 13.64], [-5.26, 3.72, 15.5], [-2.63, 3.72, 15.5], [-5.26, 0.0, 15.5], [-2.63, 1.86, 17.36], [-2.63, 5.58, 17.36], [-5.27, 7.43, 19.25], [-2.62, 0.02, 19.17], [-5.28, 3.69, 19.15], [-2.63, 5.58, 21.0], [-2.57, 1.67, 21.26], [-5.27, 3.31, 22.72], [-2.73, 3.77, 22.66], [-5.25, 7.18, 22.87], [-2.93, 5.06, 24.78], [-7.89, 5.53, 6.51], [-10.52, 3.36, 8.07], [-7.89, 3.78, 8.14], [-10.51, 7.2, 8.09], [-7.89, 1.71, 9.76], [-7.89, 5.49, 10.06], [0.0, 0.0, 11.79], [-7.89, 0.0, 11.79], [0.0, 3.72, 11.79], [-7.89, 5.58, 13.64], [-7.89, 1.86, 13.64], [0.0, 3.72, 15.5], [-7.89, 3.72, 15.5], [0.0, 0.0, 15.5], [-7.89, 1.86, 17.36], [-7.89, 5.58, 17.36], [-10.51, 0.02, 19.24], [-7.9, 0.01, 19.18], [-0.0, 3.7, 19.19], [-7.92, 5.57, 21.06], [-7.93, 1.73, 21.22], [-0.1, 3.56, 23.0], [-7.92, 3.74, 22.79], [-10.39, 0.0, 23.03], [-7.32, 5.03, 24.81], [-0.96, 3.16, 44.7], [-0.97, 6.61, 44.7], [-10.19, 1.17, 44.39], [-10.38, 4.89, 44.45], [-8.91, 6.39, 44.28], [-8.91, 3.38, 44.29], [-2.28, 6.75, 42.69], [-2.28, 3.02, 42.69], [-7.66, 6.66, 42.72], [-7.66, 3.11, 42.72], [-0.81, 1.17, 42.64], [-3.43, 4.89, 42.6], [-6.71, 4.89, 42.73], [-8.22, 1.17, 43.04], [-0.61, 4.88, 42.61], [-3.7, 1.17, 42.78], [-8.9, 6.51, 41.13], [-6.22, 7.06, 41.33], [-6.22, 2.71, 41.34], [-8.9, 3.25, 41.14], [-4.87, 4.89, 41.01], [-10.29, 1.17, 40.75], [-10.2, 4.88, 40.85], [-4.86, 1.17, 41.05], [-0.97, 3.29, 40.58], [-3.64, 2.75, 40.59], [-3.65, 7.02, 40.59], [-0.97, 6.48, 40.59], [-7.56, 3.03, 39.08], [-7.56, 6.74, 39.08], [-2.3, 3.03, 39.08], [-2.3, 6.74, 39.08], [-6.25, 4.89, 39.08], [-8.86, 1.17, 39.08], [-1.38, 1.17, 39.07], [-3.21, 4.89, 39.08], [-5.85, 1.18, 39.08], [-9.26, 4.87, 39.08], [-3.62, 2.75, 37.52], [-0.98, 3.31, 37.52], [-0.99, 6.46, 37.52], [-3.61, 7.03, 37.52], [-10.19, 1.17, 37.24], [-4.93, 4.89, 37.24], [-4.93, 1.17, 37.24], [-10.19, 4.89, 37.24], [-6.23, 7.02, 36.96], [-8.88, 6.46, 36.96], [-8.87, 3.32, 36.96], [-6.24, 2.74, 36.96], [-2.3, 6.74, 35.41], [-2.3, 3.03, 35.41], [-7.56, 6.74, 35.41], [-7.56, 3.03, 35.41], [-0.99, 1.17, 35.41], [-3.61, 4.88, 35.41], [-6.64, 4.88, 35.41], [-8.47, 1.17, 35.41], [-0.59, 4.89, 35.41], [-4.0, 1.16, 35.41], [-8.88, 6.46, 33.85], [-6.23, 7.03, 33.85], [-6.24, 2.74, 33.85], [-8.87, 3.31, 33.85], [-4.93, 4.89, 33.57], [-10.19, 1.17, 33.57], [-10.19, 4.88, 33.57], [-4.93, 1.17, 33.57], [-0.98, 3.31, 33.29], [-3.62, 2.75, 33.29], [-3.61, 7.03, 33.29], [-0.99, 6.46, 33.29], [-7.48, 3.01, 31.75], [-7.48, 6.76, 31.75], [-2.33, 3.04, 31.76], [-2.33, 6.73, 31.76], [-6.22, 4.89, 31.68], [-8.82, 1.17, 31.79], [-1.42, 1.17, 31.75], [-3.19, 4.89, 31.78], [-5.81, 1.17, 31.66], [-9.23, 4.89, 31.76], [-3.65, 2.78, 30.21], [-0.97, 3.3, 30.26], [-0.97, 6.47, 30.25], [-3.66, 7.0, 30.23], [-10.27, 1.17, 30.07], [-4.9, 4.88, 29.72], [-4.84, 1.17, 29.73], [-10.18, 4.88, 30.0], [-6.2, 7.05, 29.46], [-8.89, 6.51, 29.68], [-8.88, 3.26, 29.69], [-6.2, 2.73, 29.44], [-2.23, 6.76, 28.17], [-2.23, 3.01, 28.13], [-7.67, 6.69, 28.1], [-7.68, 3.09, 28.08], [-0.76, 1.18, 28.13], [-3.44, 4.88, 28.07], [-6.72, 4.89, 27.98], [-8.26, 1.17, 27.76], [-0.53, 4.85, 28.21], [-3.67, 1.17, 28.04], [-8.92, 6.4, 26.51], [-8.89, 3.4, 26.49], [-10.17, 1.13, 26.29], [-10.39, 4.89, 26.34], [-1.04, 3.19, 26.05], [-1.08, 6.58, 26.17]], "largest_force_eV_per_A": 0.063}, "notes_on_the_results": {"warnings": ["The slab of K₃OI carries a field, by which its levels are put 0.17 eV higher at the interface than in its middle. The values are less sure for that.", "K₃OI's bare levels, and so the dipole, are those of its partly filled plane, and may be far from a real surface's. So may the line-up, where the crystals hardly bond.", "Gd₂Sn₂O₇'s bare levels, and so the dipole, are those of its partly filled plane, and may be far from a real surface's. So may the line-up, where the crystals hardly bond.", "The joined cell has next to no gap in r²SCAN, so the offsets depend on how the states there are filled."]}, "run_times": ["structure search with the learned potential PET-MAD and D3 (160 atoms): 782 s on 16 vCPUs (AMD EPYC).", "r²SCAN+rVV10 potentials and edges of a bulk crystal in our DFT code (5 atoms): 9 s on 16 vCPUs (AMD EPYC).", "HSE06 band edges of a bulk crystal in our DFT code (5 atoms): 16 s on 16 vCPUs (Intel Xeon).", "r²SCAN+rVV10 potentials and edges of a bulk crystal in our DFT code (22 atoms): 8 s on 16 vCPUs (AMD EPYC).", "HSE06 band edges of a bulk crystal in our DFT code (22 atoms): 67 s on 60 vCPUs (AMD EPYC).", "r²SCAN+rVV10 relaxation of a slab in our DFT code, 2 runs (110 to 160 atoms): 344 to 6,200 s each on 16 vCPUs (Intel Xeon).", "r²SCAN+rVV10 single point of a slab in our DFT code, 2 runs (110 to 160 atoms): 210 to 4,219 s each on 16 vCPUs (Intel Xeon).", "r²SCAN+rVV10 relaxation of a slab in our DFT code (50 atoms): 49 s on 16 vCPUs (Intel Xeon).", "r²SCAN+rVV10 single point of a slab in our DFT code (50 atoms): 40 s on 16 vCPUs (Intel Xeon)."]}